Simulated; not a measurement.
{"series": "Guests on sites of Al at the antiphase boundary on (1 1 2), with a shift of 1/2[1 1 -1] in B2 RuAl", "what_changes": "the guest", "about": "These values are gathered from the members' own records, and the series may have further members that aren't given here. A pair of members is compared in the methods that have both. The methods disagree on it if two put it in opposite orders, each by more than any stated margin, and it's otherwise too close to tell if one is within that margin. Signs are counted likewise. A percentage is null where the mean size is within the margin. Agreement between methods doesn't show that they're right.", "quantities": [{"quantity": "the segregation energy on the site nearest the fault's middle, in eV", "methods_and_checks": ["Each energy is against a site far from the fault, and is negative where the fault binds the guest. r²SCAN relaxed a member in our DFT code, with plane waves and PAW, and any other functional is a single point on that structure, scaled to its own volume but for HSE06 and TASK. These segregation energies haven't been checked against measurements."], "members": [{"member": "a vacancy of Al", "note": "r²SCAN gave the host's atoms moments of up to 0.71 μB, though it isn't a magnet. It tends to overstate metals' magnetism.", "r2SCAN": -1.831, "PBEsol": -2.008, "RPBE": -1.853}, {"member": "Mg on a site of Al", "r2SCAN": -0.596, "PBEsol": -0.518, "RPBE": -0.456}, {"member": "Si on a site of Al", "r2SCAN": 0.263, "PBEsol": 0.212, "RPBE": 0.151}, {"member": "Sc on a site of Al", "r2SCAN": -0.272, "PBEsol": -0.235, "RPBE": -0.175}, {"member": "Ti on a site of Al", "r2SCAN": 0.032, "PBEsol": 0.014, "RPBE": 0.062}, {"member": "V on a site of Al", "r2SCAN": 0.052, "PBEsol": -0.023, "RPBE": 0.034}, {"member": "Cr on a site of Al", "note": "The guest's moment differs by over 1 μB between sites, so their energies are of unlike magnetic states. In PBEsol the largest moments at the main sites are 0, 0 and 0.89 μB, unlike r²SCAN's, so its energies are of another magnetic state. In RPBE the largest moments at the main sites are 0, 1.23 and 1.54 μB, unlike r²SCAN's, so its energies are of another magnetic state. r²SCAN gave the host's atoms moments of up to 0.22 μB, though it isn't a magnet. It tends to overstate metals' magnetism. Every method takes the structures that r²SCAN prefers. At one or more sites, PBEsol prefers another form or spin, so from its own lowest structures its energies would differ.", "r2SCAN": -0.343, "RPBE": -0.232}, {"member": "Mn on a site of Al", "note": "In PBEsol the largest moments at the main sites are 2.42, 2.31 and 2.51 μB, unlike r²SCAN's, so its energies are of another magnetic state.", "r2SCAN": -0.208, "PBEsol": -0.211, "RPBE": -0.141}, {"member": "Fe on a site of Al", "r2SCAN": -0.205, "PBEsol": -0.295, "RPBE": -0.212}, {"member": "Co on a site of Al", "note": "In PBEsol the largest moments at the main sites are 1.31, 0.87 and 1.28 μB, unlike r²SCAN's, so its energies are of another magnetic state. r²SCAN gave the host's atoms moments of up to 0.26 μB, though it isn't a magnet. It tends to overstate metals' magnetism.", "r2SCAN": -0.515, "PBEsol": -0.794, "RPBE": -0.678}, {"member": "Ni on a site of Al", "r2SCAN": -0.752, "PBEsol": -0.752, "RPBE": -0.686}, {"member": "Cu on a site of Al", "r2SCAN": -0.808, "PBEsol": -0.755, "RPBE": -0.719}, {"member": "Ga on a site of Al", "r2SCAN": -0.107, "PBEsol": -0.12, "RPBE": -0.127}, {"member": "Ge on a site of Al", "r2SCAN": 0.161, "PBEsol": 0.117, "RPBE": 0.067}, {"member": "Zr on a site of Al", "r2SCAN": 0.1, "PBEsol": 0.11, "RPBE": 0.157}, {"member": "Nb on a site of Al", "note": "The guest made whole atomic planes slide, by up to 0.23 Å, which a lone guest couldn't do, so its energy there may be too low.", "r2SCAN": 0.279, "PBEsol": 0.239, "RPBE": 0.286}, {"member": "Mo on a site of Al", "note": "The guest made whole atomic planes slide, by up to 0.3 Å, which a lone guest couldn't do, so its energy there may be too low.", "r2SCAN": 0.089, "PBEsol": 0.02, "RPBE": 0.084}, {"member": "Ru on a site of Al", "note": "The guest's moment differs by over 1 μB between sites, so their energies are of unlike magnetic states. The guest made whole atomic planes slide, by up to 0.36 Å, which a lone guest couldn't do, so its energy there may be too low.", "r2SCAN": -0.948, "PBEsol": -1.176, "RPBE": -0.983}, {"member": "Pd on a site of Al", "note": "The guest made whole atomic planes slide, by up to 0.29 Å, which a lone guest couldn't do, so its energy there may be too low.", "r2SCAN": -1.231, "PBEsol": -1.083, "RPBE": -1.03}, {"member": "Hf on a site of Al", "r2SCAN": 0.222, "PBEsol": 0.225, "RPBE": 0.271}, {"member": "Ta on a site of Al", "note": "The guest made whole atomic planes slide, by up to 0.22 Å, which a lone guest couldn't do, so its energy there may be too low.", "r2SCAN": 0.502, "PBEsol": 0.457, "RPBE": 0.5, "r2SCAN in VASP": 0.494}, {"member": "W on a site of Al", "note": "The guest made whole atomic planes slide, by up to 0.3 Å, which a lone guest couldn't do, so its energy there may be too low.", "r2SCAN": 0.474, "PBEsol": 0.397, "RPBE": 0.456}, {"member": "Pt on a site of Al", "note": "The guest made whole atomic planes slide, by up to 0.33 Å, which a lone guest couldn't do, so its energy there may be too low.", "r2SCAN": -1.199, "PBEsol": -1.04, "RPBE": -0.972}]}, {"quantity": "the segregation energy on the next site, 1.9 Å from the fault's middle, in eV", "methods_and_checks": ["Each energy is against a site far from the fault, and is negative where the fault binds the guest. r²SCAN relaxed a member in our DFT code, with plane waves and PAW, and any other functional is a single point on that structure, scaled to its own volume but for HSE06 and TASK. These segregation energies haven't been checked against measurements."], "members": [{"member": "a vacancy of Al", "note": "r²SCAN gave the host's atoms moments of up to 0.71 μB, though it isn't a magnet. It tends to overstate metals' magnetism.", "r2SCAN": -0.618, "PBEsol": -0.763, "RPBE": -0.71}, {"member": "Mg on a site of Al", "r2SCAN": -0.337, "PBEsol": -0.306, "RPBE": -0.276}, {"member": "Si on a site of Al", "r2SCAN": 0.264, "PBEsol": 0.245, "RPBE": 0.214}, {"member": "Sc on a site of Al", "r2SCAN": -0.027, "PBEsol": -0.013, "RPBE": 0.021}, {"member": "Ti on a site of Al", "r2SCAN": 0.181, "PBEsol": 0.168, "RPBE": 0.191}, {"member": "V on a site of Al", "r2SCAN": 0.268, "PBEsol": 0.222, "RPBE": 0.243}, {"member": "Cr on a site of Al", "note": "The guest's moment differs by over 1 μB between sites, so their energies are of unlike magnetic states. In PBEsol the largest moments at the main sites are 0, 0 and 0.89 μB, unlike r²SCAN's, so its energies are of another magnetic state. In RPBE the largest moments at the main sites are 0, 1.23 and 1.54 μB, unlike r²SCAN's, so its energies are of another magnetic state. r²SCAN gave the host's atoms moments of up to 0.22 μB, though it isn't a magnet. It tends to overstate metals' magnetism. Every method takes the structures that r²SCAN prefers. At one or more sites, PBEsol prefers another form or spin, so from its own lowest structures its energies would differ.", "r2SCAN": 0.123, "PBEsol": 0.219, "RPBE": 0.198}, {"member": "Mn on a site of Al", "note": "In PBEsol the largest moments at the main sites are 2.42, 2.31 and 2.51 μB, unlike r²SCAN's, so its energies are of another magnetic state.", "r2SCAN": 0.119, "PBEsol": 0.123, "RPBE": 0.135}, {"member": "Fe on a site of Al", "r2SCAN": 0.087, "PBEsol": 0.085, "RPBE": 0.095}, {"member": "Co on a site of Al", "note": "In PBEsol the largest moments at the main sites are 1.31, 0.87 and 1.28 μB, unlike r²SCAN's, so its energies are of another magnetic state. r²SCAN gave the host's atoms moments of up to 0.26 μB, though it isn't a magnet. It tends to overstate metals' magnetism.", "r2SCAN": -0.047, "PBEsol": -0.155, "RPBE": -0.126}, {"member": "Ni on a site of Al", "r2SCAN": -0.198, "PBEsol": -0.26, "RPBE": -0.23}, {"member": "Cu on a site of Al", "r2SCAN": -0.324, "PBEsol": -0.321, "RPBE": -0.311}, {"member": "Ga on a site of Al", "r2SCAN": -0.046, "PBEsol": -0.051, "RPBE": -0.063}, {"member": "Ge on a site of Al", "r2SCAN": 0.168, "PBEsol": 0.147, "RPBE": 0.113}, {"member": "Zr on a site of Al", "r2SCAN": 0.279, "PBEsol": 0.265, "RPBE": 0.291}, {"member": "Nb on a site of Al", "note": "The guest made whole atomic planes slide, by up to 0.23 Å, which a lone guest couldn't do, so its energy there may be too low.", "r2SCAN": 0.438, "PBEsol": 0.399, "RPBE": 0.414}, {"member": "Mo on a site of Al", "note": "The guest made whole atomic planes slide, by up to 0.3 Å, which a lone guest couldn't do, so its energy there may be too low.", "r2SCAN": 0.448, "PBEsol": 0.384, "RPBE": 0.397}, {"member": "Ru on a site of Al", "note": "The guest's moment differs by over 1 μB between sites, so their energies are of unlike magnetic states. The guest made whole atomic planes slide, by up to 0.36 Å, which a lone guest couldn't do, so its energy there may be too low.", "r2SCAN": -0.029, "PBEsol": -0.311, "RPBE": -0.191}, {"member": "Pd on a site of Al", "note": "The guest made whole atomic planes slide, by up to 0.29 Å, which a lone guest couldn't do, so its energy there may be too low.", "r2SCAN": -0.474, "PBEsol": -0.46, "RPBE": -0.427}, {"member": "Hf on a site of Al", "r2SCAN": 0.311, "PBEsol": 0.293, "RPBE": 0.317}, {"member": "Ta on a site of Al", "note": "The guest made whole atomic planes slide, by up to 0.22 Å, which a lone guest couldn't do, so its energy there may be too low.", "r2SCAN": 0.519, "PBEsol": 0.474, "RPBE": 0.487, "r2SCAN in VASP": 0.514}, {"member": "W on a site of Al", "note": "The guest made whole atomic planes slide, by up to 0.3 Å, which a lone guest couldn't do, so its energy there may be too low.", "r2SCAN": 0.606, "PBEsol": 0.536, "RPBE": 0.544}, {"member": "Pt on a site of Al", "note": "The guest made whole atomic planes slide, by up to 0.33 Å, which a lone guest couldn't do, so its energy there may be too low.", "r2SCAN": -0.512, "PBEsol": -0.504, "RPBE": -0.456}], "agreement": {"margin": 0.01, "all methods": {"on_each_member's_sign": {"agree": 22, "disagree": 1}, "on_each_pair's_order": {"agree": 238, "disagree": 8, "too_close_to_tell": 7}}, "PBEsol against r2SCAN": {"on_each_member's_sign": {"agree": 23, "disagree": 0}, "on_each_pair's_order": {"agree": 239, "disagree": 6, "too_close_to_tell": 8}, "mean_difference": -0.034, "mean_absolute_difference_as_percent_of_the_mean_size": 17.5, "mean_absolute_difference_in_changes_between_members_as_percent_of_their_mean_size": 18.5}, "RPBE against r2SCAN": {"on_each_member's_sign": {"agree": 22, "disagree": 1}, "on_each_pair's_order": {"agree": 242, "disagree": 5, "too_close_to_tell": 6}, "mean_difference": -0.0143, "mean_absolute_difference_as_percent_of_the_mean_size": 16.1, "mean_absolute_difference_in_changes_between_members_as_percent_of_their_mean_size": 16.3}}}]}